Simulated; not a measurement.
{"formula": "Mn2NiP", "space_group": "I-4", "property": "magnetic ground state among collinear orders", "method": {"name": "r²SCAN", "program": "dft", "known_error": "On metals of V to Ni other than oxides and halides in our tests, it told rightly whether a magnet has a net moment or is an antiferromagnet in 82 of 96, made strong magnets' net moments 14% too large on average, and gave moments to 13 of 22 that have no magnetic order. Its competing phases and elements may have used any of our builds. Put on one zero, their energies agreed within 0.13 meV per atom in nine of ten, but about one magnetic run in fifty ended in another state."}, "notes": ["The moments are spins alone, and a site's is that within a sphere whose radius is about 0.4 of its atom's shortest bond.", "A label such as Mn1 counts that element's sites, in the structure's order.", "Plain r²SCAN's moments in the antiferromagnetic metals that we tested were about right where the measured ones are large, but 1 to 2 μB too high where those are about 2 μB or less. Plain r²SCAN also gives moments, small or large, to many metals that have no magnetic order.", "r²SCAN's large moments on Mn made several metals' volumes over 5% too large in our tests."], "caution": "Some of these results are doubtful; see the notes after them.", "values": {"magnetic_order": "antiferromagnetic", "kind_of_order_is_decided_in_this_method": true, "net_moment_μB_per_formula_unit": 0.0, "site_moments_μB": {"Mn1": [3.43, -3.43], "Mn2": [3.59, -3.59], "Ni": [0.41, -0.41], "P": [0.04, -0.04]}, "list_of_orders": [{"order": "the ground state's order (spins opposed in none of the Mn2–Mn2 pairs at 2.70 Å, none of the Mn1–Mn2 pairs at 2.80 Å and all of the Mn1–Mn1 pairs at 3.02 Å)", "energy_meV_per_magnetic_atom": -102}, {"order": "spins opposed in all of the Mn2–Mn2 pairs at 2.70 Å, half of the Mn1–Mn2 pairs at 2.80 Å and all of the Mn1–Mn1 pairs at 3.02 Å", "energy_meV_per_magnetic_atom": -66}, {"order": "spins opposed in none of the Mn2–Mn2 pairs at 2.70 Å, all of the Mn1–Mn2 pairs at 2.80 Å and none of the Mn1–Mn1 pairs at 3.02 Å", "energy_meV_per_magnetic_atom": -60}, {"order": "parallel spins", "energy_meV_per_magnetic_atom": 0}]}, "structure": {"cell": {"a": 9.182, "c": 4.827}, "sites": [["Mn", "8g", 0.0617, 0.1375, 0.2378], ["Mn", "8g", 0.0786, 0.6243, -0.0047], ["Ni", "8g", 0.1335, 0.7026, 0.4854], ["P", "8g", 0.0894, 0.1981, 0.7448]], "relaxed_in": "r²SCAN", "starting_structure": "a guess, made by putting other elements into another crystal's structure, and relaxing or resizing it with learned potentials"}, "ground_state": {"method": "r²SCAN", "program": "dft", "energy_above_hull_meV_per_atom": 59}, "notes_on_the_results": {"notes": ["By their coarse meshes of k-points, the list's energies can be several meV off.", "Spins are parallel out to 2.96 Å, and opposed in all of the Mn1–Mn1 pairs at 3.02 Å and in none of the Mn2–Mn2 pairs at 3.04 Å.", "This is the lowest state found from 56 collinear starts. The list's distances and energies, per Mn, are from rougher runs with fewer k-points, on one structure close to the final one. With the two compared states relaxed and with the full k-points, this state lies 53 meV per Mn below parallel spins. The list leaves out further states, from −50 up."]}}